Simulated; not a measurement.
{"property": "how strain changes a point defect's energies", "host": "wurtzite AlN", "formula": "AlN", "defect": "an interstitial Al", "symbol": "Al_i", "method": "Plane-wave PAW DFT, in a supercell of 300 sites with one k-point at Γ, Gaussian smearing of 0.01 eV and no symmetry, at 0 K and without vibrations, dispersion or spin–orbit coupling. Each charge starts from its own lowest site, structure and spin, which a search of many sites, rebonded shapes and random moves had found in r²SCAN and HSE06, without strain. HSE06 relaxed the atoms to 0.005 eV/Å without strain, and to 0.01 at each strain of the series. DD-r²SCAN and r²SCAN each moved the atoms again, without strain. Each method has its own lattice and elastic constants, and its cutoff's middle is 510 eV in HSE06, 570 eV in DD-r²SCAN and 570 eV in r²SCAN. DD-r²SCAN is a dielectric-dependent global hybrid on r²SCAN, whose 23.6% of exact exchange is the inverse of r²SCAN's optical permittivity. G₀W₀ gives only the slope of the host's gap, on r²SCAN's orbitals and lattice and among 6×6×2 k-points, and warned that its gap or screening isn't converged. Each relaxed cell was searched for lower electronic states, with an open shell's net spin held. A strained one starts from the unstrained structure and magnetic order, so another form may come lower under strain. Dipoles come from the stress less the perfect supercell's, averaged over the defect's own symmetry. Charged formation energies have Kumagai and Oba's correction, with r²SCAN's static permittivity and its slope in the strain. Their dipoles take the band edge's own slope, in place of the program's estimated offset.", "known_error": "Against measurements, and as a share of their mean size, HSE06 missed the volumes of 12 dopants in Si, Ge, GaAs and diamond by 20% on average, the pressure shifts of 16 levels in Si, Ge, GaAs and InP by 19%, and the traceless dipoles of 6 defects in Si and diamond by 26%, with every clear sign right. Most of those levels' shifts are largely the band's own. No other host was checked, and so no oxide or nitride.", "definitions": "Strain and stress are positive in tension. The conventional cell's a lies along x and its b in the plane of x and y, and tensors are listed as xx, yy, zz, yz, xz and xy. The elastic dipole is minus the formation energy's slope in the strain, with the atoms' chemical potentials fixed. The relaxation volume is that energy's slope in the pressure, where 1 Å³ is 6.24 meV/GPa. It's the crystal's change of volume at a fixed number of sites. An atom's listed neighbours are only its nearest, and may leave out bonds that are over about a tenth longer. A charged defect's values depend on where its electrons go, and have the Fermi level tied to the valence band's top unless they name the conduction band. Where a strain splits either edge, dipoles and slopes take its mean, while the series takes the highest valence state and the lowest conduction one. Under biaxial strain the crystal is a film on the named plane with a free face, and under uniaxial stress a bar along the named direction with free sides, both by linear elasticity. Slopes are for the printed orientation under each equivalent plane or direction. The series takes at each sign the one that lowers the energy most, as if the defect could turn. Each charge is oriented and turned by itself, so the difference of two charges' printed slopes needn't be a level's. The values hold only for the printed form and its copies under the host's symmetry. Any form on an unlike site or along an unlike bond (basal instead of along c, or the reverse) wasn't strained, though it can lie close in energy and have slopes of the other sign.", "notes": ["By the search it can also take the charge -1, at which it wasn't strained."], "host_crystal": {"space_group": "P6_3mc", "a_b_c_Å": {"HSE06": [3.105, 3.105, 4.968], "DD-r²SCAN": [3.094, 3.094, 4.951], "r²SCAN": [3.107, 3.107, 4.979]}, "volume_per_atom_Å3": {"HSE06": 10.37, "DD-r²SCAN": 10.26, "r²SCAN": 10.41}, "bulk_modulus_GPa": {"HSE06": 212, "DD-r²SCAN": 220, "r²SCAN": 210}, "elastic_constants_in_HSE06_GPa": {"C11": 406, "C12": 140, "C13": 110, "C33": 381, "C44": 123, "C66": 133}, "band_gap_eV": {"HSE06": 5.62, "DD-r²SCAN": 6.79, "r²SCAN": 4.91}, "gap_under_pressure_meV_per_GPa": {"HSE06": 43.7, "DD-r²SCAN": 43.8, "r²SCAN": 42.1, "G₀W₀": 47.5}, "dipole_to_add_per_unit_charge_for_the_conduction_band_in_HSE06_eV": [12.2, 12.2, 4.4, 0.0, 0.0, 0.0]}, "states": [{"charge": 3, "net_spin_μB": 0, "structure_in_HSE06": {"point_group_within_0.1_Å": "m", "in_words": "One Al lies between the sites, with 1 N at 1.82 Å, 4 N at 2.01 to 2.14 Å and 5 Al at 2.40 to 2.50 Å. One Al lies between the sites, with 4 N at 1.77 to 2.01 Å and 2 Al at 2.45 to 2.52 Å. A site of Al, which in the perfect crystal has 4 neighbours at a mean 1.89 Å, is empty, with 2 N at 1.84 Å and 2 N at 2.04 to 2.05 Å from its middle.", "nearest_atoms_Å": ["Al -0.92 -0.53 0.90", "Al 0.53 0.30 -0.89", "N 2.06 1.19 -0.71", "N 0.32 0.18 2.02", "N 0.29 -1.52 -0.56", "N -1.17 1.02 -0.56", "N -1.13 -2.33 1.78", "N -2.58 0.19 1.78", "N 0.41 0.24 -2.89", "Al -1.22 -2.65 -0.17", "Al -2.91 0.27 -0.17", "Al -1.15 1.24 2.65", "Al 0.50 -1.61 2.65", "Al 2.11 1.22 -2.62"]}, "Bader_charges_and_volumes_in_HSE06": "Al +2.48 e and 3.4 Å³; Al +2.48 e and 3.6 Å³; the perfect host's Al +2.48 e and 3.7 Å³; the perfect host's N -2.48 e and 17.0 Å³", "elastic_dipole_eV": {"HSE06": [4.3, 3.2, 26.5, 1.1, 1.8, 1.0], "DD-r²SCAN": [4.3, 3.2, 27.0, 1.1, 1.9, 0.9], "r²SCAN": [5.0, 3.9, 27.9, 1.1, 1.9, 1.0]}, "relaxation_volume_Å3": {"HSE06": 9.3, "DD-r²SCAN": 9.1, "r²SCAN": 10.1}, "relaxation_volume_with_the_Fermi_level_at_the_conduction_band_Å3": {"HSE06": 30.3, "DD-r²SCAN": 30.2, "r²SCAN": 30.4}, "slopes_of_the_formation_energy": {"meV_per_%_of_biaxial_strain": {"(0 0 1)": {"HSE06": 78, "DD-r²SCAN": 77, "r²SCAN": 64}}, "meV_per_%_of_strain_under_uniaxial_stress": {"[1 0 0], [1 1 0]": {"HSE06": 20, "DD-r²SCAN": 20, "r²SCAN": 16}, "[0 1 0]": {"HSE06": 42, "DD-r²SCAN": 41, "r²SCAN": 38}}}}, {"charge": 1, "net_spin_μB": 0, "structure_in_HSE06": {"point_group_within_0.1_Å": "m", "in_words": "One N has 4 Al at 1.83 to 1.91 Å, and lies 0.58 Å from a site of N, which in the perfect crystal has 4 neighbours at a mean 1.89 Å. One Al lies between the sites, with 3 N at 1.83 to 1.92 Å and 6 Al at 2.36 to 2.50 Å. The host's other largest moves are Al by 0.59 Å, Al by 0.37 Å, Al by 0.37 Å and N by 0.31 Å.", "nearest_atoms_Å": ["N 0.00 0.72 0.56", "Al 0.00 -0.72 -0.56", "Al 0.00 2.60 0.65", "Al 1.75 0.01 0.86", "Al -1.75 0.01 0.86", "N -1.48 -1.79 0.02", "N 1.48 -1.79 0.02", "Al 0.00 0.64 -2.49", "Al -1.56 -1.84 -2.11", "Al 1.56 -1.84 -2.11", "Al 0.00 -2.88 0.69", "N -1.74 -0.09 -2.75"]}, "Bader_charges_and_volumes_in_HSE06": "N -2.50 e and 16.4 Å³; Al +1.02 e and 9.2 Å³", "elastic_dipole_eV": {"HSE06": [16.0, 7.6, 41.9, 2.3, 0.0, 0.0], "DD-r²SCAN": [16.1, 7.8, 43.5, 2.4, 0.0, 0.0], "r²SCAN": [15.6, 8.2, 43.0, 2.2, 0.0, 0.0]}, "relaxation_volume_Å3": {"HSE06": 17.5, "DD-r²SCAN": 17.4, "r²SCAN": 18.0}, "relaxation_volume_with_the_Fermi_level_at_the_conduction_band_Å3": {"HSE06": 24.5, "DD-r²SCAN": 24.4, "r²SCAN": 24.8}, "slopes_of_the_formation_energy": {"meV_per_%_of_biaxial_strain": {"(0 0 1)": {"HSE06": 5, "DD-r²SCAN": 6, "r²SCAN": -1}}, "meV_per_%_of_strain_under_uniaxial_stress": {"[1 0 0]": {"HSE06": -53, "DD-r²SCAN": -51, "r²SCAN": -47}, "[1 1 0], [0 1 0]": {"HSE06": 29, "DD-r²SCAN": 29, "r²SCAN": 23}}}}, {"charge": 0, "net_spin_μB": 1, "structure_in_HSE06": {"point_group_within_0.04_Å": "m", "in_words": "One N lies between the sites, with 4 Al at 1.85 to 1.92 Å and 1 Al at 2.09 Å. One Al lies between the sites, with 1 N at 1.85 Å, 2 N at 2.01 Å and 6 Al at 2.30 to 2.57 Å. A site of N, which in the perfect crystal has 4 neighbours at a mean 1.89 Å, is empty, with 1 Al at 1.86 Å, 2 Al at 2.19 Å and 1 Al at 2.37 Å from its middle. The host's other largest moves are Al by 0.47 Å, Al by 0.43 Å, Al by 0.43 Å and N by 0.31 Å. The largest moments, in μB, are 0.16 on Al and 0.14 on Al.", "nearest_atoms_Å": ["N 0.00 0.35 0.76", "Al 0.00 -0.87 -0.63", "Al 0.00 2.25 0.54", "Al 1.79 -0.34 0.81", "Al -1.79 -0.34 0.81", "N -1.50 -2.06 -0.05", "N 1.50 -2.06 -0.05", "Al 0.00 0.50 2.84", "Al 0.00 0.48 -2.50", "Al -1.48 -2.13 -2.17", "Al 1.48 -2.13 -2.17", "Al 0.00 -3.14 0.57", "N 1.70 -0.42 2.63"]}, "elastic_dipole_eV": {"HSE06": [18.3, 12.7, 42.0, 0.4, 0.0, 0.0], "DD-r²SCAN": [18.7, 12.9, 43.7, 0.4, 0.0, 0.0], "r²SCAN": [18.4, 12.8, 42.6, 0.4, 0.0, 0.0]}, "relaxation_volume_Å3": {"HSE06": 19.3, "DD-r²SCAN": 19.1, "r²SCAN": 19.7}, "slopes_of_the_formation_energy": {"meV_per_%_of_biaxial_strain": {"(0 0 1)": {"HSE06": -67, "DD-r²SCAN": -69, "r²SCAN": -76}}, "meV_per_%_of_strain_under_uniaxial_stress": {"[1 0 0]": {"HSE06": -61, "DD-r²SCAN": -62, "r²SCAN": -63}, "[1 1 0], [0 1 0]": {"HSE06": -6, "DD-r²SCAN": -6, "r²SCAN": -9}}}}], "levels": [{"transition": "(+3/+1)", "above_the_valence_band_eV": {"HSE06": 3.66, "DD-r²SCAN": 4.27, "r²SCAN": 3.08}, "growth_of_its_distance_from_the_valence_band_meV_per_GPa": {"HSE06": 25, "DD-r²SCAN": 26, "r²SCAN": 25}, "growth_of_its_distance_from_the_conduction_band_meV_per_GPa": {"HSE06": 18, "DD-r²SCAN": 18, "r²SCAN": 17}}, {"transition": "(+1/0)", "above_the_valence_band_eV": {"HSE06": 5.03, "DD-r²SCAN": 5.62, "r²SCAN": 4.44}, "growth_of_its_distance_from_the_valence_band_meV_per_GPa": {"HSE06": 11, "DD-r²SCAN": 11, "r²SCAN": 10}, "growth_of_its_distance_from_the_conduction_band_meV_per_GPa": {"HSE06": 33, "DD-r²SCAN": 33, "r²SCAN": 32}}], "agreement_of_the_methods": "Each of the defect's volumes and slopes has 3 methods. Of the 17 that aren't close to zero, they agree on every sign, and their range is a median 8% of the largest size. They agree on the order of the charges' volumes.", "series_in_HSE06": {"hydrostatic_pressure": {"volume_change_%": [-1.5, 0.0, 1.5], "pressure_GPa": [3.27, 0.0, -3.08], "band_gap_eV": [5.761, 5.623, 5.485], "charge_+3": {"change_in_formation_energy_meV": [186, 0, -183], "the_same_at_the_conduction_band_meV": [601, 0, -596], "mean_distance_from_Al_to_its_3_nearest_N_Å": [1.886, 1.893, 1.9]}, "charge_+1": {"change_in_formation_energy_meV": [351, 0, -343], "the_same_at_the_conduction_band_meV": [489, 0, -481], "mean_distance_from_Al_to_its_3_nearest_N_Å": [1.881, 1.886, 1.891]}, "charge_0": {"change_in_formation_energy_meV": [385, 0, -379], "mean_distance_from_Al_to_its_3_nearest_N_Å": [1.949, 1.955, 1.962]}, "(+3/+1)_above_the_valence_band_eV": [3.747, 3.664, 3.584], "(+1/0)_above_the_valence_band_eV": [5.061, 5.026, 4.99]}, "biaxial_strain_on_(0 0 1)": {"strain_%": [-2.0, -1.0, 0.0, 1.0, 2.0], "stress_GPa": [-10.51, -5.05, 0.0, 4.65, 8.92], "volume_change_per_unit_strain": 1.42, "band_gap_eV": [6.014, 5.84, 5.623, 5.405, 5.189], "rise_of_the_valence_top_beyond_its_mean_slope_meV": [28, -2, 0, -4, -15], "charge_+3": {"change_in_formation_energy_meV": [-78, -86, 0, 63, 102], "the_same_at_the_conduction_band_meV": [1097, 566, 0, -590, -1199], "mean_distance_from_Al_to_its_3_nearest_N_Å": [1.874, 1.884, 1.893, 1.903, 1.913]}, "charge_+1": {"change_in_formation_energy_meV": [-28, -19, 0, -11, -56], "the_same_at_the_conduction_band_meV": [363, 198, 0, -229, -489], "mean_distance_from_Al_to_its_3_nearest_N_Å": [1.86, 1.873, 1.886, 1.901, 1.917]}, "charge_0": {"change_in_formation_energy_meV": [75, 53, 0, -82, -194], "mean_distance_from_Al_to_its_3_nearest_N_Å": [1.93, 1.941, 1.955, 1.97, 1.986]}, "(+3/+1)_above_the_valence_band_eV": [3.689, 3.698, 3.664, 3.627, 3.585], "(+1/0)_above_the_valence_band_eV": [5.13, 5.098, 5.026, 4.956, 4.888]}, "uniaxial_stress_along_[1 0 0]_unless_another_is_named": {"strain_%": [-1.0, 0.0, 1.0], "stress_GPa": [-3.53, 0.0, 3.35], "volume_change_per_unit_strain": 0.51, "band_gap_eV": [5.698, 5.623, 5.544], "charge_+3": {"direction": ["[0 1 0]", null, "[1 0 0]"], "change_in_formation_energy_meV": [-44, 0, 17], "the_same_at_the_conduction_band_meV": [182, 0, -219], "mean_distance_from_Al_to_its_3_nearest_N_Å": [1.891, 1.893, 1.897]}, "charge_+1": {"direction": ["[1 1 0]", null, "[1 0 0]"], "change_in_formation_energy_meV": [-32, 0, -58], "the_same_at_the_conduction_band_meV": [43, 0, -136], "mean_distance_from_Al_to_its_3_nearest_N_Å": [1.883, 1.886, 1.896]}, "charge_0": {"direction": ["[1 1 0]", null, "[1 0 0]"], "change_in_formation_energy_meV": [2, 0, -65], "mean_distance_from_Al_to_its_3_nearest_N_Å": [1.951, 1.955, 1.961]}, "(+3/+1)_above_the_valence_band_eV": [3.67, 3.664, 3.627], "(+1/0)_above_the_valence_band_eV": [5.06, 5.026, 5.019]}}, "run_times": ["HSE06 relaxation and search for lower states of the perfect supercell, in the DFT code (300 atoms): 30 s on one H100.", "HSE06 relaxation and search for lower states, in the DFT code, 3 runs (301 atoms): 34 to 40 s each on one H200.", "HSE06 relaxations and searches for lower states under strain of the perfect supercell, in the DFT code, 5 runs (300 atoms): 50 to 97 s each on one H200.", "HSE06 relaxations and searches for lower states under strain, in the DFT code, 3 runs (301 atoms): 168 to 201 s each on one H200.", "DD-r²SCAN relaxation and search for lower states of the perfect supercell, in the DFT code (300 atoms): 43 s on one H200.", "DD-r²SCAN relaxation and search for lower states, in the DFT code, 3 runs (301 atoms): 37 to 60 s each on one H200.", "r²SCAN relaxation and search for lower states of the perfect supercell, in the DFT code (300 atoms): 66 s on 16 vCPUs (AMD EPYC).", "r²SCAN relaxation and search for lower states, in the DFT code, 3 runs (301 atoms): 124 to 381 s each on 16 vCPUs (AMD EPYC, Intel Xeon)."]}